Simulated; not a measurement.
{"formula": "TlCu2NbS4", "space_group": "Ama2", "property": "orbital make-up of the electronic states", "method": {"name": "r²SCAN, with Löwdin's projections of the states", "program": "our DFT code", "known_error": "In our tests on 61 crystals, our DFT code and VASP agreed within 0.05 eV on a centre and 1 point on a share nine times in ten, but another choice of orbitals often changes a share by 10 to 60% of itself, and typically moves a centre by 0.1 eV, or by 0.3 for an early metal's d and 0.7 for a metal's p."}, "notes": ["Our DFT code projects the states on free atoms' orbitals, made orthogonal by Löwdin's method, and our own script averages over energy, so counts and shares are approximate.", "A shell's centre is the mean energy of the middle 80% of its filled states, over all its element's atoms, and its marks are the means around their 10% and 90% points. Its count includes its share of the bonds, so a formally empty shell has one too.", "Energies are from the valence-band top, and states are counted down to −12 eV, or −17 for Tl 6s, Tl 6p, Nb 4d and S 3p. A shell may have gaps between its marks, so its centre is a mean and needn't be a level. Weight in a distant band can pull a mark far out, and the centre too.", "The shares of the highest filled and the lowest empty state are means over any states that are degenerate with them. Those within 0.3 eV can differ, since a flatter band nearby can outweigh that state.", "The rest of the states lies in shells that aren't named, such as most elements' outer s, or in no orbital, as between the atoms. Most metals' empty p shells aren't projected on, so their neighbours' counts and shares take in part of that weight.", "These states are calculated without spin–orbit coupling, which would split Tl 6p.", "The remaining notes are on the crystal's structure and ground state.", "r²SCAN puts Cu's and Ag's filled d levels too high, so such a compound's gap is typically 0.6 to 1.1 eV too narrow, and can close.", "With spin–orbit coupling a gap in r²SCAN is usually too narrow, so it needn't be nearer the real one than the gap without."], "values": {"filled_shells": {"Tl 6s": {"electrons_per_atom": 2.0, "centre_eV": -4.84, "lower_mark_eV": -5.9, "upper_mark_eV": -2.4}, "Tl 6p": {"electrons_per_atom": 0.7, "centre_eV": null, "lower_mark_eV": null, "upper_mark_eV": -1.1}, "Cu 3d": {"electrons_per_atom": 9.6, "centre_eV": -2.21, "lower_mark_eV": -4.0, "upper_mark_eV": -0.8}, "Nb 4d": {"electrons_per_atom": 4.1, "centre_eV": null, "lower_mark_eV": null, "upper_mark_eV": -1.3}, "S 3p": {"electrons_per_atom": 4.6, "centre_eV": -3.11, "lower_mark_eV": -5.1, "upper_mark_eV": -0.7}}, "shares_within_0.3_eV_of_the_valence_band_top_percent": {"S 3p": 54, "Cu 3d": 40, "Nb 4d": 2, "Tl 6p": 1, "the rest": 2}, "shares_within_0.3_eV_of_the_conduction_band_bottom_percent": {"Nb 4d": 44, "S 3p": 22, "Tl 6p": 17, "Cu 3d": 7, "the rest": 10}, "shares_of_the_highest_filled_state_percent": {"S 3p": 56, "Cu 3d": 38, "Nb 4d": 4, "the rest": 1}, "shares_of_the_lowest_empty_state_percent": {"Nb 4d": 42, "S 3p": 21, "Tl 6p": 20, "Cu 3d": 8, "the rest": 9}}, "structure": {"cell": {"a": 7.394, "b": 18.354, "c": 5.517}, "sites": [["Tl", "4b", 0.25, 0.1814, 0], ["Cu", "4a", 0, 0, 0.2321], ["Cu", "4b", 0.25, 0.3948, 0.2132], ["Nb", "4b", 0.25, 0.388, 0.713], ["S", "4b", 0.25, 0.2908, 0.4541], ["S", "4b", 0.25, 0.4933, 0.477], ["S", "8c", 0.0009, 0.1055, 0.4594]], "relaxed_in": "r²SCAN", "starting_structure": "a guess, made by putting other elements into another crystal's structure, and relaxing or resizing it with learned potentials"}, "ground_state": {"method": "r²SCAN", "program": "our DFT code", "energy_above_hull_meV_per_atom": 0, "magnetic_order": "none"}, "notes_on_the_results": {"notes": ["Part of Tl 6p lies far down, among the s bands, which pull its lower mark down to −12.9 eV, and can pull its centre too, which comes out at −4.63 eV, so neither is given as a value.", "Part of Nb 4d lies far down, among the s bands, which pull its lower mark down to −9.1 eV, and can pull its centre too, which comes out at −3.48 eV, so neither is given as a value."]}, "run_times": {"this_property": ["Our DFT code, r²SCAN single point with density of states (16 atoms, 100 k-points, 968-point k-mesh for the density of states): 2.3 min on 16 vCPUs (Intel Xeon)."]}}